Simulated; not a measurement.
{"property": "segregation of a dopant, solute or vacancy to a planar fault", "host": "AlSb", "host_structure": "zinc-blende", "fault": "intrinsic stacking fault on (1 1 1)", "guest": "Si on a site of Sb, at a charge of −1", "series": ["Guests on sites of Sb at the intrinsic stacking fault on (1 1 1) in zinc-blende AlSb"], "definition": "A segregation energy is that of the cell with the guest at a site, less that with it at the reference, 13.8 Å from the fault's middle. A negative one means that the fault binds the guest. The cell has a uniform background of opposite charge, and no free carriers. The record is for this charge alone, which needn't be the stable one. The fault is polar: in r²SCAN an electron's potential energy steps by +0.005 eV across it, as the height rises towards the cation face. So a negative guest lies 0.005 eV higher anywhere above the fault, until free carriers screen the step. Its energies are shifted to count from the crystal on the other side, with the repeated cell's own field taken out. Every method takes r²SCAN's step, so they agree more than they otherwise would. ", "method": "r²SCAN in VASP 6.6.1, with plane waves and PAW, in a fixed periodic cell of 192 sites, in which the faults lie 29 Å apart and the guest 15.1 Å from its images. The learned potential PET-MAD, which knows no charge, relaxed 20 starts, with the guest or its neighbours pushed off each site. r²SCAN relaxed every atom, from each ideal site, shaken and without symmetry. It took the PAW files Sb_GW, Al and Si, and our own optimiser moved the atoms. Any Bader charges are critic2's, on VASP's grid, and any moments are within the PAW spheres. The plane waves had a cutoff of 350 eV, with Gaussian smearing of 0.01 eV, and energies are taken to zero width. The k-mesh was 2×2×1, shifted off Γ. Each final structure was run with and without spin, unless it had closed shells and a gap of over 0.4 eV, and the lower state kept. HSE06 and PBEsol repeated the main sites as single points on r²SCAN's structures, at 350 and 350 eV. The structures were scaled by 0.998 for PBEsol, which brings the pure host to that functional's own volume. HSE06 began from r²SCAN's spin, at the one k-point (¼, ¼, ¼) and with a coarser grid for the orbitals, and its energies add r²SCAN's change from those to its own mesh and grid. There is no spin–orbit coupling, and no vibration or temperature. Neighbours are listed out to 3.26 Å, or to 1.22 times the nearest one's distance if that is more. The clean fault's and the perfect crystal's values are from smaller cells, with their own meshes and cutoffs. VASP's warning BRMIX is harmless where it comes from starting a charged cell with neutral atoms' densities.", "known_errors": "No segregation energy has been checked against a measurement. Wider or longer cells moved ten guests' energies by 0.003 eV (3%) on average, and at most by 0.019. A search with about three times the starts, and harder shakes, changed one of 32 cases drawn at random by over 0.01 eV: an interstitial H, by 0.08. None of those guests had a lone pair. Any checks and tests that are quoted were made in another program, our DFT code, on like cells. On 33 cases in semiconductors, the two programs' segregation energies differed on average by 0.005 eV (2%) in r²SCAN and 0.004 (2%) in HSE06, and at most by 0.04 of 1.5 eV.", "segregation_energy_on_the_site_nearest_the_fault's_middle_eV": {"r2SCAN": 0.04, "HSE06": 0.03, "PBEsol": 0.032}, "agreement": "The methods agree on the sign. They span 0.01, or 29% of their mean size.", "lowest_site_near_the_fault": {"height_ang": -4.03, "segregation_energy_eV": {"r2SCAN": 0.012, "HSE06": 0.007, "PBEsol": 0.009}}, "sites": [{"height_ang": -0.45, "segregation_energy_eV": {"r2SCAN": 0.04, "HSE06": 0.03, "PBEsol": 0.032}, "r2SCAN": {"without_the_guest": {"stacking": "hexagonal", "neighbours_ang": "3 Al at 2.679, 1 Al at 2.688"}, "neighbours_ang": "3 Al at 2.457, 1 Al at 2.465", "move_off_the_site_ang": 0.0, "bader_charge_e": -2.1, "gap_on_a_mesh_that_misses_the_band_edges_eV": 1.54}}, {"height_ang": 3.14, "segregation_energy_eV": {"r2SCAN": 0.03, "HSE06": 0.024, "PBEsol": 0.024}, "r2SCAN": {"without_the_guest": {"stacking": "hexagonal", "neighbours_ang": "3 Al at 2.677, 1 Al at 2.688"}, "neighbours_ang": "3 Al at 2.456, 1 Al at 2.466", "move_off_the_site_ang": 0.0, "bader_charge_e": -2.1, "gap_on_a_mesh_that_misses_the_band_edges_eV": 1.55}}, {"height_ang": -4.03, "segregation_energy_eV": {"r2SCAN": 0.012, "HSE06": 0.007, "PBEsol": 0.009}, "r2SCAN": {"without_the_guest": {"stacking": "cubic", "neighbours_ang": "4 Al at 2.678"}, "neighbours_ang": "4 Al at 2.456", "move_off_the_site_ang": 0.0, "bader_charge_e": -2.2, "gap_on_a_mesh_that_misses_the_band_edges_eV": 1.54}}, {"height_ang": -11.17, "segregation_energy_eV": {"r2SCAN": 0.0}, "r2SCAN": {"without_the_guest": {"stacking": "cubic", "neighbours_ang": "4 Al at 2.676"}, "neighbours_ang": "4 Al at 2.455", "move_off_the_site_ang": 0.0, "bader_charge_e": -2.2, "gap_on_a_mesh_that_misses_the_band_edges_eV": 1.56}}, {"height_ang": 13.84, "role": "the reference", "stands_at_eV": 0.005, "r2SCAN": {"without_the_guest": {"stacking": "cubic", "neighbours_ang": "4 Al at 2.676"}, "neighbours_ang": "4 Al at 2.456", "move_off_the_site_ang": 0.0, "bader_charge_e": -2.2, "gap_on_a_mesh_that_misses_the_band_edges_eV": 1.56}}], "clean_fault_r2SCAN": {"energy_mJ_per_m2": 29.4, "expansion_along_the_normal_ang": 0.032, "volume_for_each_site_ang3": 29.55}, "perfect_crystal_r2SCAN": {"space_group": "F-43m (216)", "unstrained_cell_to_which_the_indices_refer": {"a_ang": 6.181, "b_ang": 6.181, "c_ang": 6.181, "alpha": 90.0, "beta": 90.0, "gamma": 90.0}, "bulk_modulus_at_fixed_shape_and_sites_GPa": 56, "unstrained_gap_on_its_own_denser_mesh_eV": 1.49}, "structures_r2SCAN": {"about": "The atoms are those nearest the guest, in Å from it, with z along the fault's normal.", "cell_ang": [[13.112, -7.57, 0.0], [0.0, 15.14, 0.0], [0.0, 0.0, 28.58]], "at_a_height_of_-0.45_ang": ["Si 0.000 0.000 0.000", "Al 2.004 1.158 0.821", "Al -2.006 1.157 0.821", "Al -0.001 -2.316 0.821", "Al -0.001 0.000 -2.465", "Sb 4.324 0.014 0.006", "Sb 2.173 3.739 0.006", "Sb -2.152 -3.752 0.006", "Sb 2.150 -3.752 0.006", "Sb -4.325 0.014 0.006", "Sb -2.175 3.738 0.006", "Sb -0.001 -2.505 3.535", "Sb -2.169 1.252 3.535", "Sb 2.169 1.253 3.536", "Sb 2.149 1.241 -3.557", "Sb -0.001 -2.482 -3.557", "Sb -2.150 1.241 -3.558", "Al 0.000 0.000 4.474"], "at_the_reference": ["Si 0.000 0.000 0.000", "Al 0.000 0.000 -2.455", "Al 0.000 2.318 0.811", "Al 2.007 -1.159 0.811", "Al -2.008 -1.159 0.812", "Sb -2.174 -1.255 3.514", "Sb 0.000 2.510 3.514", "Sb 2.174 -1.255 3.513", "Sb 2.149 1.241 -3.537", "Sb 0.000 -2.482 -3.537", "Sb -2.150 1.241 -3.537", "Sb 2.152 3.753 0.010", "Sb 4.326 -0.013 0.009", "Sb -2.174 -3.740 0.009", "Sb 2.174 -3.740 0.009", "Sb -4.326 -0.013 0.009", "Sb -2.152 3.753 0.010"]}, "run_times": ["r²SCAN relaxation of the perfect crystal, in VASP (2 atoms): 139 s on 16 vCPUs (AMD EPYC).", "r²SCAN relaxation of a fault, with single points of it and of the perfect crystal, in VASP, 2 runs (16 to 28 atoms): 606 to 911 s each on 32 vCPUs (AMD EPYC, Intel Xeon).", "a search of a guest's sites and forms on the learned potential PET-MAD (192 atoms): 85 s on 16 vCPUs (AMD EPYC).", "r²SCAN runs of the wide cell without a guest, in VASP, 2 runs (192 atoms): 1,584 to 4,555 s each on 32 vCPUs (AMD EPYC).", "r²SCAN relaxation and single point of a guest at one site, in VASP, 5 runs (192 atoms): 2,232 to 3,690 s each on 32 vCPUs (AMD EPYC, Intel Xeon).", "HSE06 single points on r²SCAN's structures, in VASP, 4 runs (192 atoms): 1,723 to 2,202 s each on 32 vCPUs (AMD EPYC).", "PBEsol search for the perfect crystal's volume, in VASP (2 atoms): 26 s on 16 vCPUs (AMD EPYC).", "PBEsol single points on r²SCAN's structures, in VASP, 4 runs (192 atoms): 369 to 605 s each on 32 vCPUs (AMD EPYC, Intel Xeon)."]}